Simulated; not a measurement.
{"series": "Ni at the Σ5 (310)[001] symmetric tilt boundary of fcc metals", "what_changes": "the host", "about": "These values are gathered from the members' own records, and the series may have further members that aren't given here. A pair of members is compared in the methods that have both. The methods disagree on it if two put it in opposite orders, each by more than any stated margin, and it's otherwise too close to tell if one is within that margin. Signs are counted likewise. A percentage is null where the mean size is within the margin. Agreement between methods doesn't show that they're right.", "quantities": [{"quantity": "segregation energy, in eV: the guest's lowest form at the boundary less its lowest in the bulk, so negative where it's bound", "methods_and_checks": ["r²SCAN relaxations, from a learned potential's search, with the other methods as single points on those structures, scaled to their own lattices. They're at 0 K, with one guest in a small periodic cell. In our tests on 14 cases in metals, twice the area moved the lowest segregation energy by 0.04 eV on average (6% of the mean size, and at most 0.20 eV), and the change in the work of separation by 0.05 eV on average (5% of the mean size, and at most 0.39 eV). Harder searches on other potentials found a form over 0.05 eV lower, in the bulk or at the boundary, in none of 40 random cases, and on the faces in 1 of 40. This sort missed its lab check, of segregation energies in metals. Differences between guests' enthalpies in one metal were off by 0.43 eV, or 139% of their measured size. The median of three of our higher-energy boundaries stood for a polycrystal. Ours is the lowest site's energy at 0 K, while a measurement is made hot, and averages over many sites."], "members": [{"member": "Al", "note": "In our tests transition metals in aluminium still felt their images in cells of this size, so the values may be off by about 0.1 eV, which can be all of a weak binding.", "r²SCAN": -0.93, "PBEsol": -0.97, "RPBE": -0.81}, {"member": "Cu", "r²SCAN": 0.0, "PBEsol": 0.0, "RPBE": 0.0}, {"member": "Rh", "r²SCAN": -0.16, "PBEsol": -0.22, "RPBE": -0.17}, {"member": "Ag", "r²SCAN": -0.31, "PBEsol": -0.28, "RPBE": -0.26}], "agreement": {"margin": 0.05, "all methods": {"on_each_member's_sign": {"agree": 3, "disagree": 0, "too_close_to_tell": 1}, "on_each_pair's_order": {"agree": 6, "disagree": 0}}, "PBEsol against r²SCAN": {"on_each_member's_sign": {"agree": 3, "disagree": 0, "too_close_to_tell": 1}, "on_each_pair's_order": {"agree": 6, "disagree": 0}, "mean_difference": -0.0175, "mean_absolute_difference_as_percent_of_the_mean_size": 9.3, "mean_absolute_difference_in_changes_between_members_as_percent_of_their_mean_size": 10.5}, "RPBE against r²SCAN": {"on_each_member's_sign": {"agree": 3, "disagree": 0, "too_close_to_tell": 1}, "on_each_pair's_order": {"agree": 6, "disagree": 0}, "mean_difference": 0.04, "mean_absolute_difference_as_percent_of_the_mean_size": 12.9, "mean_absolute_difference_in_changes_between_members_as_percent_of_their_mean_size": 15.0}}}, {"quantity": "change in the ideal work of separation, in eV for each guest, when the boundary is parted into two free faces, with the guest in its lowest form on or just under either face", "methods_and_checks": ["r²SCAN relaxations, from a learned potential's search, with the other methods as single points on those structures, scaled to their own lattices. They're at 0 K, with one guest in a small periodic cell. In our tests on 14 cases in metals, twice the area moved the lowest segregation energy by 0.04 eV on average (6% of the mean size, and at most 0.20 eV), and the change in the work of separation by 0.05 eV on average (5% of the mean size, and at most 0.39 eV). Harder searches on other potentials found a form over 0.05 eV lower, in the bulk or at the boundary, in none of 40 random cases, and on the faces in 1 of 40. This sort passed its lab check, of the sign of a guest's effect on cohesion in metals. Most of those measurements are loose, and the size of the change is unchecked."], "members": [{"member": "Al", "note": "In our tests transition metals in aluminium still felt their images in cells of this size, so the values may be off by about 0.1 eV, which can be all of a weak binding.", "r²SCAN": 0.77, "PBEsol": 0.74, "RPBE": 0.66}, {"member": "Cu", "r²SCAN": -0.01, "PBEsol": -0.01, "RPBE": -0.01}, {"member": "Rh", "r²SCAN": -0.25, "PBEsol": -0.21, "RPBE": -0.17}, {"member": "Ag", "r²SCAN": 0.25, "PBEsol": 0.25, "RPBE": 0.21}], "agreement": {"margin": 0.05, "all methods": {"on_each_member's_sign": {"agree": 3, "disagree": 0, "too_close_to_tell": 1}, "on_each_pair's_order": {"agree": 6, "disagree": 0}}, "PBEsol against r²SCAN": {"on_each_member's_sign": {"agree": 3, "disagree": 0, "too_close_to_tell": 1}, "on_each_pair's_order": {"agree": 6, "disagree": 0}, "mean_difference": 0.0025, "mean_absolute_difference_as_percent_of_the_mean_size": 5.5, "mean_absolute_difference_in_changes_between_members_as_percent_of_their_mean_size": 6.3}, "RPBE against r²SCAN": {"on_each_member's_sign": {"agree": 3, "disagree": 0, "too_close_to_tell": 1}, "on_each_pair's_order": {"agree": 6, "disagree": 0}, "mean_difference": -0.0175, "mean_absolute_difference_as_percent_of_the_mean_size": 18.0, "mean_absolute_difference_in_changes_between_members_as_percent_of_their_mean_size": 18.4}}}]}